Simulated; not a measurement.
{"formula": "Ag9BS6", "space_group": "P1", "property": "Seebeck coefficient against doping and temperature", "of": {"carriers": "holes"}, "method": {"name": "Boltzmann equation at a constant relaxation time, on r²SCAN's bands with spin–orbit coupling", "program": "The DFT code and BoltzTraP2 26.3.1", "known_error": "In our tests on 18 doped crystals with gaps under 1 eV in r²SCAN, it missed 76 measured coefficients by 24 μV/K in the median, and nine in ten by under 100."}, "notes": ["BoltzTraP2 interpolated the bands from 449 k-points that symmetry leaves distinct, and misses further points near the edges by about 1 meV.", "Each mass is that of one parabolic band with as many holes and the same conductivity or Seebeck coefficient. Those are of the holes alone, and count the undoped crystal's own among them.", "The values without an axis are for grains of all orientations side by side. In so low a symmetry the axes are the conductivity's principal ones, which are found anew at each doping and temperature.", "While one sign of carrier conducts, the coefficient depends on how the relaxation time changes with energy, and not on its length. The second set of values has scattering in proportion to the density of states, which in doped crystals missed measurements by more, nearly always falling short, and sometimes had the wrong sign.", "Doping only moves the Fermi level in the static crystal's bands, which is crude at 10²¹ per cm³. Phonon drag and polarons are left out, and whether the crystal can be so doped or so heated isn't calculated.", "The remaining notes are on the crystal's structure and ground state.", "r²SCAN puts Cu's and Ag's filled d levels too high, so such a compound's gap is typically 0.6 to 1.1 eV too narrow, and can close."], "caution": "Some of these results are doubtful; see the notes after them.", "structure": {"cell": {"a": 7.466, "b": 7.469, "c": 7.486, "alpha": 90.58, "beta": 119.22, "gamma": 119.44}, "sites": [["Ag", "1a", 0, 0, 0], ["Ag", "1a", 0.0145, 0.2612, 0.3816], ["Ag", "1a", 0.3261, 0.1055, 0.4981], ["Ag", "1a", 0.339, 0.3267, 0.8968], ["Ag", "1a", 0.4026, 0.7879, 0.3891], ["Ag", "1a", 0.5687, 0.5844, 0.6983], ["Ag", "1a", 0.7537, 0.389, 0.4617], ["Ag", "1a", 0.8292, 0.8147, 0.4182], ["Ag", "1a", 0.8626, 0.3636, 0.8887], ["B", "1a", 0.3856, 0.8637, 0.9057], ["S", "1a", 0.1652, 0.7628, 1.0017], ["S", "1a", 0.186, 0.7625, 0.5896], ["S", "1a", 0.3651, 0.3875, 0.3179], ["S", "1a", 0.5949, 0.7522, 1.0084], ["S", "1a", 0.6025, 0.1794, 0.0273], ["S", "1a", 0.8698, 0.1226, 0.6392]], "relaxed_in": "r²SCAN", "starting_structure": "a guess, made by putting other elements into another crystal's structure, and relaxing or resizing it with learned potentials"}, "values": {"net_doping_per_cm3": [1e+18, 1e+19, 1e+20, 1e+21], "seebeck_coefficient_microvolt_per_K": {"300 K": [614, 418, 232, 94], "600 K": [547, 523, 330, 149], "900 K": [-274, 263, 374, 187]}, "seebeck_coefficient_with_scattering_by_density_of_states_microvolt_per_K": {"300 K": [522, 326, 145, 31], "600 K": [-550, 327, 246, 84], "900 K": [-332, -427, 80, 126]}, "seebeck_coefficient_by_axis_microvolt_per_K": {"best conducting": {"300 K": [607, 410, 224, 81], "600 K": [596, 512, 318, 139], "900 K": [-292, 336, 366, 180]}, "second": {"300 K": [632, 435, 250, 107], "600 K": [516, 535, 341, 154], "900 K": [-241, 220, 376, 187]}, "third": {"300 K": [610, 414, 229, 106], "600 K": [491, 533, 341, 164], "900 K": [-287, 198, 386, 202]}}, "conductivity_over_relaxation_time_1e18_per_ohm_m_s": {"300 K": [0.017, 0.17, 1.6, 12], "600 K": [0.014, 0.12, 1.2, 9.7], "900 K": [0.18, 0.13, 0.89, 7.8]}, "conductivity_over_relaxation_time_by_axis_1e18_per_ohm_m_s": {"best conducting": {"300 K": [0.027, 0.26, 2.5, 17], "600 K": [0.019, 0.17, 1.7, 13], "900 K": [0.21, 0.16, 1.2, 10]}, "second": {"300 K": [0.013, 0.13, 1.3, 11], "600 K": [0.013, 0.11, 1.1, 9.4], "900 K": [0.17, 0.13, 0.84, 7.5]}, "third": {"300 K": [0.011, 0.11, 0.98, 7.5], "600 K": [0.0093, 0.077, 0.75, 6.5], "900 K": [0.16, 0.098, 0.61, 5.6]}}, "undoped_seebeck_coefficient_microvolt_per_K": {"600 K": -436, "900 K": -301}, "undoped_seebeck_coefficient_with_scattering_by_density_of_states_microvolt_per_K": {"600 K": -490, "900 K": -309}, "undoped_seebeck_coefficient_by_axis_microvolt_per_K": {"best conducting": {"600 K": -460, "900 K": -311}, "second": {"600 K": -394, "900 K": -288}, "third": {"600 K": -450, "900 K": -301}}, "undoped_conductivity_over_relaxation_time_1e18_per_ohm_m_s": {"600 K": 0.016, "900 K": 0.23}, "undoped_conductivity_over_relaxation_time_by_axis_1e18_per_ohm_m_s": {"best conducting": {"600 K": 0.019, "900 K": 0.26}, "second": {"600 K": 0.016, "900 K": 0.22}, "third": {"600 K": 0.014, "900 K": 0.2}}, "undoped_carriers_of_each_sign_per_cm3": {"600 K": 1.1e+17, "900 K": 1.7e+18}, "fermi_level_below_the_valence_band_top_eV": {"300 K": [-0.12, -0.06, 0.01, 0.11], "600 K": [-0.31, -0.19, -0.07, 0.08], "900 K": [-0.46, -0.34, -0.16, 0.03]}, "conductivity_mass_in_electron_masses": {"300 K": [1.7, 1.7, 1.8, 2.3], "600 K": [2.4, 2.4, 2.4, 2.9], "900 K": [3.1, 3.1, 3.2, 3.6]}, "seebeck_mass_in_electron_masses": {"300 K": [2.6, 2.6, 2.7, 3.4], "600 K": [3.0, 3.0, 3.0, 3.0], "900 K": [2.9, 2.9, 2.9, 2.9]}, "highest_power_factor_over_relaxation_time_1e10_W_per_m_K2_s": {"300 K": 11, "600 K": 22, "900 K": 28}, "doping_at_that_power_factor_per_cm3": {"300 K": 5e+20, "600 K": 8e+20, "900 K": 1e+21}, "seebeck_coefficient_at_that_power_factor_microvolt_per_K": {"300 K": 125, "600 K": 169, "900 K": 187}, "gap_of_these_bands_eV": 0.63}, "ground_state": {"method": "r²SCAN", "program": "dft", "energy_above_hull_meV_per_atom": 0, "magnetic_order": "none"}, "notes_on_the_results": {"notes": ["The undoped crystal's own electrons and holes change the coefficient by 10 μV/K or more up to 10¹⁸ per cm³ at 600 K and up to 10¹⁹ at 900 K, and the second set's often at heavier doping and lower temperature too. Those values, of which some even have their sign reversed, hang on the gap, and on giving electrons and holes the same relaxation time. r²SCAN usually makes a gap too narrow. HSE06 gives these bands a gap of 1.17 eV.", "The bands have a gap of 0.63 eV, against a gap of 0.66 eV without spin–orbit coupling.", "Within 0.3 eV of their top, the valence bands have maxima at a point near k = (−0.14, 0.02, 0.17) (2 valleys, in one spin–orbit branch), at Γ (one valley, in one spin–orbit branch, 0.03 eV lower) and at Γ (one valley, 0.26 eV lower). Here k is in the reciprocal axes of the conventional cell. Valleys with a barrier of under 15 meV between them count as one. Where the coupling parts the spins, a valley that is named for a point may lie beside it.", "The undoped values hang on the gap, and the coefficient above all on the assumption that electrons and holes have the same relaxation time. At 300 K the gap is too wide for the sums to give them.", "The highest power factor is sought among the dopings of 10¹⁷ to 10²¹ per cm³ that give the coefficient the carriers' own sign, and leave the Fermi level within 0.5 eV of the gap. At 900 K it is still rising at one of those limits."]}, "run_times": {"this_property": ["r²SCAN+SOC single point with band energies, 5 runs (16 atoms, 4×4×4 k-mesh): from 86 s (bands at 32 k-points) to 6.6 min (bands at 161 k-points) on 16 vCPUs (Intel Xeon), summing to 16 min.", "BoltzTraP2, band interpolation and Boltzmann transport (16 atoms, 16 bands, 449 irreducible k-points): 27 s on 4 vCPUs (Intel Xeon).", "BoltzTraP2, band interpolation and search for valleys (16 atoms, 16 bands, 449 irreducible k-points): 21 s on 4 vCPUs (Intel Xeon).", "Together these used 4.4 vCPU-hours."]}}